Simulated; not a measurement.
{"formula": "SrPt2Sb2", "space_group": "I4/mmm", "property": "orbital make-up of the electronic states", "method": {"name": "r²SCAN, with Löwdin's projections of the states", "program": "our DFT code", "known_error": "In our tests on 61 crystals, our DFT code and VASP agreed within 0.05 eV on a centre and 1 point on a share nine times in ten, but another choice of orbitals often changes a share by 10 to 60% of itself, and typically moves a centre by 0.1 eV, or by 0.3 for an early metal's d and 0.7 for a metal's p."}, "notes": ["Our DFT code projects the states on free atoms' orbitals, made orthogonal by Löwdin's method, and our own script averages over energy, so counts and shares are approximate.", "A shell's centre is the mean energy of the middle 80% of its filled states, over all its element's atoms, and its marks are the means around their 10% and 90% points. Its count includes its share of the bonds, so a formally empty shell has one too.", "Energies are from the Fermi level, and states are counted down to −12 eV, or −17 for Sb 5s and Sb 5p. A shell may have gaps between its marks, so its centre is a mean and needn't be a level. Weight in a distant band can pull a mark far out, and the centre too.", "Densities of states are of both spins, and are converged to about 5%, except beside narrow peaks and in dips. Those at the Fermi level are averaged over about 0.1 eV, so beside a steep edge they take in its tail.", "The rest of the states lies in shells that aren't named, such as most elements' outer s, or in no orbital, as between the atoms. Most metals' empty p shells aren't projected on, so their neighbours' counts and shares take in part of that weight.", "The empty d shell of Sr is projected on for the shares, and not for the counts.", "The d shell of Sr is wide enough to take in part of the neighbours' states, so its weight at the Fermi level can be too high.", "These states are calculated without spin–orbit coupling, which would split Pt 5d and Sb 5p."], "caution": "The crystal's structure or ground state is in some doubt; see the notes after the results.", "values": {"filled_shells": {"Pt 5d": {"electrons_per_atom": 9.2, "centre_eV": -3.45, "lower_mark_eV": -5.3, "upper_mark_eV": -1.5}, "Sb 5s": {"electrons_per_atom": 1.7, "centre_eV": -10.13, "lower_mark_eV": -11.7, "upper_mark_eV": -3.0}, "Sb 5p": {"electrons_per_atom": 3.6, "centre_eV": -4.1, "lower_mark_eV": -6.4, "upper_mark_eV": -0.8}}, "states_at_the_fermi_level_per_eV_per_atom": 0.36, "mean_states_per_eV_per_atom_in_ranges_from_the_fermi_level": {"−1.5 to 0 eV": 0.57, "−0.3 to 0 eV": 0.42, "0 to 0.3 eV": 0.35, "0 to 1.5 eV": 0.36}, "shares_at_the_fermi_level_percent": {"Sb 5p": 35, "Pt 5d": 30, "Sr 4d": 17, "Sb 5s": 5, "the rest": 12}, "states_at_the_fermi_level_per_eV_per_atom_of_its_element": {"Sr 4d": 0.31, "Pt 5d": 0.27, "Sb 5s": 0.046, "Sb 5p": 0.32}}, "structure": {"cell": {"a": 4.746, "c": 10.719}, "sites": [["Sr", "2a", 0, 0, 0], ["Pt", "4d", 0, 0.5, 0.25], ["Sb", "4e", 0, 0, 0.3625]], "relaxed_in": "r²SCAN", "starting_structure": "a guess, made by putting other elements into another crystal's structure, and relaxing or resizing it with learned potentials"}, "ground_state": {"method": "r²SCAN", "program": "our DFT code", "energy_above_hull_meV_per_atom": 100, "magnetic_order": "none"}, "notes_on_the_results": {"notes": ["Within 1.5 eV of the Fermi level the density of states, per eV and atom and averaged over about 0.1 eV, is highest (0.90) at −1.45 eV. It stays above half of that from −1.83 to −0.23 eV, which reaches beyond those 1.5 eV. Within 1.5 eV of the Fermi level it is lowest (0.26) at +0.90 eV.", "The remaining notes are on the crystal's structure and ground state.", "Another structure of this formula, one built by analogy with a form of SrPd₂Sb₂, in space group P4/nmm, lies 98 meV per atom below the crystal."]}, "run_times": {"this_property": ["Our DFT code, r²SCAN single point with density of states, 2 runs (5 atoms, 8×8×8 k-mesh, 15×15×15 k-mesh for the density of states): 67 to 68 s each on 4 vCPUs (Intel Xeon).", "Of these, the runs added for the analysis of the shells (methods run: r²SCAN) used 4.5 vCPU-minutes.", "Of these, the runs added for the analysis of the Fermi level (methods run: r²SCAN) used 4.5 vCPU-minutes.", "A calculation may also rest on runs that weren't added for it."]}}